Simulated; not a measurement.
{"reaction": "IrF5I + HI → IrF4I2 + HF", "what": "Protolysis in the gas: the I of HI takes the place of F on Ir, and that leaves with its H.", "about": "One reaction of two uncharged molecules in the gas. The first is a precursor for atomic layer or chemical vapour deposition, a fragment of one or the product of its earlier exchanges, and the other a co-reactant, etchant, by-product or radical that it may meet. Such reactions run where doses overlap, and are only analogues of those on a surface. The reaction was listed by rule, so the same pair may react faster in another way, and its molecules may never have been made. Each is taken as a monomer, though some, such as BH3 and many of Al's, dimerise. Formulas show which atoms are joined, and no multiple bonds.", "method": {"program": "PySCF 2.15.1, in Gaussian basis sets with density fitting. Elements beyond Kr have scalar-relativistic core potentials, and lighter ones no relativity.", "search": "The learned potential OrbMol-v2 searched each molecule's shapes, conformers and spins. It sought the path from random guesses with the bonds half made, and by drawing the free molecules together, and followed each saddle down on both sides. Isomers of one complex are taken to interconvert freely.", "structures": "The lowest few forms of each molecule and the lowest path's saddles were relaxed in ωB97X-D3(BJ), in def2-TZVP with def2-SVP on C and H. So were that path's intermediates, and the reactants' complex and the deepest one where the potential binds them by over 34 kJ/mol, in one whole spin. That functional also gave the harmonic vibrations (by finite differences), the dipoles, the Mayer bond orders and the Hirshfeld charges, whose free atoms are spherical, spin-restricted Hartree–Fock ones.", "energies": "Single points on those structures in def2-TZVPD, with no counterpoise correction. ωB97M-V is the main method, and each molecule has the spin that is lowest in it. Open shells are unrestricted, and so is a singlet saddle, pair's complex or molecule with a partly filled d shell, where ωB97X-D3(BJ) finds that lower. Those states were tested for stability only in that functional, from which the others start. The d⁰ molecules of Cr, Ru and Os were tested too, unless a doubt says otherwise, but are taken as open shells only where all four functionals prefer that by 8 kJ/mol or more, since exact exchange favours it. Other singlet molecules are restricted and untested. r²SCAN has no exact exchange, and usually puts barriers too low. Spin–orbit coupling is left out, but for the levels of free O, OH and halogen atoms, which are from separate first-order PBE0 runs in our DFT code.", "CCSD(T)": "On restricted Hartree–Fock orbitals with a frozen core, in def2-TZVPP, plus MP2's change on going to def2-QZVPP. It isn't extrapolated to a complete basis. Transition metals' outer s and p shells, and the d shells of Ga to Br and In to I, are correlated in these valence bases with no counterpoise correction, which overbinds their saddles and complexes (by up to 26 kJ/mol, or 39%, in a few tests in MP2).", "thermal_terms": "Ideal gases at 1 bar, of rigid rotors with unscaled harmonic vibrations, each in one conformer. The entropy of modes under about 100 cm⁻¹ is damped by Grimme's formula. All the methods share these terms.", "rates": "Transition-state theory from the free reactants over each saddle, with Eckart's tunnelling. That is in series with their meeting, as hard spheres 5 Å across, and with the products' parting, by detailed balance with such a meeting (or for a single product, with its falling apart at kT/h). They're forward rates, in the limit of high pressure, with any complex in a steady state. An error of 10 kJ/mol changes one eightfold at 300 °C. The shared entropies' error can be tenfold too, and isn't in the spread."}, "known_errors": ["Against measurements on small molecules, ωB97M-V missed three of our five marks. Its reaction enthalpies are off by 7 kJ/mol on average (8%) in 27 cases with no transition metal, which passed, and by 20 (24%) in 14 with one, which missed. Its 16 rates of abstraction are off threefold on average, which passed. Its 12 other rates are off twentyfold, and their changes between like cases by 106%, which missed. The worst are its only two of transition metals: Ti(NMe2)4 with NH3 is ten million times too slow, for no known reason, and Fe(CO)4 with H2, which changes spin, 20,000 times too fast. Its 20 activation energies are off by 7 kJ/mol (42%), which missed. In that order CCSD(T), which lacks that Ti case, is off by 6%, 16%, elevenfold, eightfold and 21%. Four more cases have no calculated rate. Nearly all the rates are of silanes and germanes, and none is of Mo, W, Ru, Rh or Ir, nor of an exchange between centres, a silylation, an addition to an oxo or a transfer of O.", "DFT refines only the potential's lowest saddle for a stage, unless that fails. "], "molecules": {"IrF5I": {"spin": "quartet", "other_spins_over_it_kJ_mol": {"doublet, as one determinant that mixes spins (⟨S²⟩ is 1.76 in ωB97M-V), so the pure spin's gap can be far from this": {"ωB97M-V": 4.7, "PW6B95-D3(BJ)": 22.5, "PBE0-D3(BJ)": 26.6, "r²SCAN-D4": 40.8}}, "reacting_bonds": ["Ir–F 1.86 Å, order 0.85"], "charges_e": ["Ir +0.63"], "dipole_D": 6.34, "symmetry_number": 4}, "HI": {"spin": "singlet", "reacting_bonds": ["H–I 1.61 Å, order 0.99"], "dipole_D": 0.51, "symmetry_number": 1}, "IrF4I2": {"spin": "quartet", "other_spins_over_it_kJ_mol": {"doublet, as one determinant that mixes spins (⟨S²⟩ is 1.76 in ωB97M-V), so the pure spin's gap can be far from this": {"ωB97M-V": 1.9, "PW6B95-D3(BJ)": 16.3, "PBE0-D3(BJ)": 18.5, "r²SCAN-D4": 34.0}}, "reacting_bonds": ["Ir–I 2.55 Å, order 0.87"], "charges_e": ["Ir +0.41"], "dipole_D": 0.02, "symmetry_number": 8}, "HF": {"spin": "singlet", "reacting_bonds": ["H–F 0.93 Å, order 0.97"], "dipole_D": 1.9, "symmetry_number": 1}}, "reaction_enthalpy_at_298_K_kJ_mol": {"ωB97M-V": -95.8, "PW6B95-D3(BJ)": -105.9, "PBE0-D3(BJ)": -99.1, "r²SCAN-D4": -81.0, "CCSD(T)": -101.1, "range": "24.9 kJ/mol, 26% of their mean size", "signs": "agree"}, "of_which_zero_point_kJ_mol": 3.2, "reaction_entropy_at_298_K_J_mol_K": -3.3, "ωB97M-V_reaction_free_energy_at_1_bar_kJ_mol": {"100 °C": -93.9, "200 °C": -92.6, "300 °C": -91.3, "400 °C": -89.8}, "doubts": ["An open 5d shell has strong spin–orbit coupling, which is left out, and can move these energies by tens of kJ/mol.", "Some of these results are doubtful; see the notes after them."], "notes_on_the_results": {"doubts": ["In ωB97X-D3(BJ) IrF4I2 has a quartet form at least 28 kJ/mol lower, in which a new I–I bond has formed, so it may not last.", "Its highest saddle lies below the free reactants in electronic energy, where transition-state theory overstates the rate. No barrier was sought on the way into the complex before it.", "The other search's path has no rate, and may lie lower, so the real rate may be far higher than the one given."]}, "run_times": ["search over shapes, conformers and spins, with the learned potential OrbMol-v2, 4 runs (2 to 7 atoms): 7 to 38 s each on 4 vCPUs (AMD EPYC, Intel Xeon).", "ωB97X-D3(BJ) relaxations and vibrations, and single points in four functionals, in PySCF, 2 runs (7 atoms): 5,299 to 17,692 s each on 16 vCPUs (AMD EPYC).", "ωB97X-D3(BJ) relaxations and vibrations, and single points in four functionals, in PySCF, 2 runs (2 atoms): 10 to 11 s each on 4 vCPUs (AMD EPYC).", "search for a reaction's path, with the learned potential OrbMol-v2, 2 runs (9 atoms): 171 to 281 s each on 16 vCPUs (AMD EPYC).", "ωB97X-D3(BJ) saddle search and vibrations, and single points in four functionals, in PySCF, 3 runs (9 atoms): 4,090 to 5,945 s each on 16 vCPUs (AMD EPYC).", "ωB97X-D3(BJ) relaxation of a complex, in PySCF, 4 runs (9 atoms): 1,050 to 1,536 s each on 16 vCPUs (AMD EPYC).", "ωB97X-D3(BJ) relaxation of a complex, its vibrations, and single points in four functionals, in PySCF, 2 runs (9 atoms): 2,084 to 3,271 s each on 16 vCPUs (AMD EPYC).", "ωB97X-D3(BJ) single points along a path, and a saddle search from its top, in PySCF (9 atoms): 4,055 s on 16 vCPUs (AMD EPYC).", "CCSD(T) in a triple-zeta basis, and MP2 in that and a quadruple-zeta one, in PySCF, 2 runs (7 atoms): 6,029 to 14,113 s each on 32 vCPUs (AMD EPYC, Intel Xeon).", "CCSD(T) in a triple-zeta basis, and MP2 in that and a quadruple-zeta one, in PySCF, 2 runs (2 atoms): 4 to 5 s each on 4 vCPUs (AMD EPYC)."]}